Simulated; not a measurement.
{"formula": "Ga4SiSe7", "space_group": "Pc", "property": "Bader charges", "method": {"name": "r²SCAN+rVV10, with Bader's analysis of the density", "program": "our DFT code", "known_error": "In our tests on over 100 crystals, our DFT code's and VASP's mean charges of an element differed by 0.01 e in the median, and by about 0.3 e at most, in perchlorates, where our DFT code's match a calculation with all the electrons."}, "notes": ["Sites are numbered by element in the order of the structure's list, and are given only where an element's atoms differ by 0.05 e or more.", "A Bader charge is not an oxidation state: in a salt it's usually smaller, and in an alloy it also counts how the atoms share the space.", "Our own script averages the atoms' charges, and gives any maximum of the density on a bond between two like atoms of a non-metal or metalloid to those atoms.", "The remaining notes are on the crystal's structure and ground state.", "The gap in r²SCAN+rVV10 is typically 20 to 30% too narrow, by our tests."], "caution": "The crystal's structure or ground state is in some doubt; see the notes after the results.", "values": {"mean_charges_e": {"Ga": 1.06, "Si": 0.89, "Se": -0.73}, "charges_of_unlike_sites_e": {"Se1": -0.75, "Se2": -0.71, "Se3": -0.71, "Se4": -0.72, "Se5": -0.74, "Se6": -0.71, "Se7": -0.77}, "mean_basin_volumes_Å3": {"Ga": 14.4, "Si": 25.5, "Se": 32.1}}, "structure": {"cell": {"a": 7.483, "b": 6.718, "c": 13.011, "beta": 107.84}, "sites": [["Ga", "2a", 0, 0.081, 0], ["Ga", "2a", 0.2588, 0.4217, 0.5072], ["Ga", "2a", 0.3834, 0.2505, 0.2465], ["Ga", "2a", 0.5172, 0.0863, 0.0038], ["Si", "2a", 0.8777, 0.3075, 0.2257], ["Se", "2a", 0.0974, 0.0483, 0.1961], ["Se", "2a", 0.2162, 0.2509, 0.9231], ["Se", "2a", 0.3594, 0.413, 0.6961], ["Se", "2a", 0.5001, 0.2597, 0.4447], ["Se", "2a", 0.6242, 0.0524, 0.1999], ["Se", "2a", 0.7294, 0.2785, 0.9457], ["Se", "2a", 0.9602, 0.2566, 0.4271]], "relaxed_in": "r²SCAN+rVV10", "starting_structure": "a guess, made by putting other elements into another crystal's structure, and relaxing or resizing it with learned potentials"}, "ground_state": {"method": "r²SCAN+rVV10", "program": "our DFT code", "energy_above_hull_meV_per_atom": 89, "magnetic_order": "none"}, "notes_on_the_results": {"notes": ["The remaining notes are on the crystal's structure and ground state.", "The crystal's relaxation moved far from the starting structure."]}, "run_times": {"this_property": ["Our DFT code, r²SCAN+rVV10 single point with Bader charges (24 atoms, 72 k-points): 34 s on 16 vCPUs (AMD EPYC)."]}}